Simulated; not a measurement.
{"formula": "LuY7O12", "space_group": "I2_12_12_1", "property": "dielectric response", "method": {"name": "r²SCAN perturbation theory, at 0 K", "program": "dft", "known_error": "In our tests against measurements, in r²SCAN, electronic permittivities of main-group and closed-shell compounds were typically 4% too high (65 crystals), and static ones under 20 were 4% off (85, mostly measured at room temperature)."}, "notes": ["The indices and the reflectance, at normal incidence, hold well below the gap and above the vibrations, and the polarisability is by Clausius and Mossotti's relation. A single permittivity is a mean over directions, and the single index and the reflectance follow from the mean electronic permittivity. The principal indices are listed lowest first, and the birefringence is their spread.", "Tensors have x along a and y in the plane of a and b, and a Born tensor is that of the atom at its site's listed position, with a row for each direction of the field. An element's sites are numbered in the structure's order.", "The listed frequencies are harmonic, at Γ and transverse, with each degenerate set given once. Stability away from Γ wasn't calculated.", "The static permittivity is for a cell that keeps its shape, so it leaves out any part from a piezoelectric strain.", "The remaining notes are on the crystal's structure and ground state.", "The gap in r²SCAN is typically 20 to 30% too narrow, by our tests."], "values": {"static_permittivity": 12.8, "electronic_permittivity": 3.76, "ionic_permittivity": 9.02, "refractive_index": 1.94, "principal_refractive_indices": [1.939, 1.94, 1.941], "birefringence": 0.002, "reflectance_below_the_gap": 0.102, "electronic_polarisability_Å3_per_formula_unit": 33.9, "static_permittivity_tensor": [[12.7, 0, 0], [0, 12.8, 0], [0, 0, 12.8]], "electronic_permittivity_tensor": [[3.76, 0, 0], [0, 3.77, 0], [0, 0, 3.76]], "born_charges_e": [{"site": "Lu", "mean": 3.51, "tensor": [[3.33, 0, 0], [0, 3.77, 0.39], [0, 0.34, 3.41]]}, {"site": "Y1", "mean": 3.63, "tensor": [[3.5, 0, 0], [0, 3.84, -0.39], [0, -0.34, 3.54]]}, {"site": "Y2", "mean": 3.63, "tensor": [[3.55, 0, -0.37], [0, 3.45, 0], [-0.41, 0, 3.89]]}, {"site": "Y3", "mean": 3.63, "tensor": [[3.55, 0, 0.33], [0, 3.48, 0], [0.37, 0, 3.86]]}, {"site": "Y4", "mean": 3.63, "tensor": [[3.84, 0.36, 0], [0.33, 3.55, 0], [0, 0, 3.49]]}, {"site": "Y5", "mean": 3.63, "tensor": [[3.82, -0.37, 0], [-0.34, 3.57, 0], [0, 0, 3.5]]}, {"site": "Y6", "mean": 3.77, "tensor": [[3.78, 0.43, -0.46], [0.46, 3.8, 0.41], [-0.43, 0.44, 3.74]]}, {"site": "O1", "mean": -2.42, "tensor": [[-2.24, 0.04, -0.24], [0, -2.36, 0.26], [-0.14, 0.21, -2.66]]}, {"site": "O2", "mean": -2.44, "tensor": [[-2.3, -0.06, -0.26], [-0.02, -2.34, -0.21], [-0.16, -0.18, -2.68]]}, {"site": "O3", "mean": -2.42, "tensor": [[-2.66, 0.17, -0.18], [0.28, -2.28, 0.09], [-0.24, 0.05, -2.31]]}, {"site": "O4", "mean": -2.44, "tensor": [[-2.68, -0.17, -0.18], [-0.25, -2.29, -0.05], [-0.22, -0.02, -2.34]]}, {"site": "O5", "mean": -2.44, "tensor": [[-2.34, 0.21, -0.04], [0.17, -2.68, 0.16], [-0.06, 0.27, -2.29]]}, {"site": "O6", "mean": -2.44, "tensor": [[-2.35, -0.22, -0.02], [-0.18, -2.68, -0.16], [-0.05, -0.26, -2.3]]}], "infrared_active_frequencies_cm-1": [104, 112, 117, 118, 119, 120, 125, 130, 131, 142, 152, 153, 155, 159, 161, 163, 170, 177, 177, 180, 182, 187, 189, 193, 211, 223, 227, 229, 235, 236, 236, 241, 241, 283, 284, 291, 293, 293, 295, 309, 313, 315, 315, 316, 319, 319, 320, 324, 324, 328, 330, 347, 347, 348, 349, 349, 350, 361, 362, 365, 376, 377, 380, 396, 397, 397, 409, 410, 412, 434, 435, 436, 453, 454, 459, 465, 466, 466, 482, 483, 485, 528, 531, 533, 556, 559, 560, 593, 593, 596], "permittivity_that_each_adds": [0.01, 0.0, 0.01, 0.0, 0.0, 0.01, 0.0, 0.0, 0.0, 0.01, 0.01, 0.0, 0.0, 0.01, 0.0, 0.0, 0.03, 0.04, 0.01, 0.0, 0.0, 0.0, 0.01, 0.0, 0.0, 0.01, 0.02, 0.01, 0.0, 0.11, 0.03, 0.05, 0.01, 0.63, 0.95, 0.41, 0.72, 0.31, 0.8, 0.02, 0.0, 0.04, 0.23, 0.02, 0.07, 0.29, 0.0, 0.33, 0.02, 0.52, 0.42, 0.03, 0.0, 0.0, 0.01, 0.0, 0.0, 0.82, 0.85, 0.9, 0.0, 0.0, 0.0, 0.0, 0.0, 0.0, 0.02, 0.01, 0.02, 0.0, 0.0, 0.0, 0.02, 0.01, 0.02, 0.0, 0.0, 0.0, 0.0, 0.0, 0.0, 0.0, 0.0, 0.0, 0.03, 0.03, 0.04, 0.0, 0.0, 0.0], "other_optical_frequencies_cm-1": [105, 117, 129, 149, 180, 195, 224, 234, 240, 309, 324, 330, 353, 356, 359, 378, 382, 390, 396, 424, 440, 513, 565, 571, 573, 586, 588], "highest_polar_longitudinal_frequency_cm-1": 622}, "structure": {"cell": {"a": 10.577, "b": 10.575, "c": 10.584}, "sites": [["Lu", "4a", 0.033, 0, 0.25], ["Y", "4a", 0.5325, 0, 0.25], ["Y", "4b", 0.25, 0.0313, 0], ["Y", "4b", 0.25, 0.5325, 0], ["Y", "4c", 0, 0.25, 0.4664], ["Y", "4c", 0, 0.25, 0.9685], ["Y", "8d", 0.2485, 0.2502, 0.2491], ["O", "8d", 0.1069, 0.1487, 0.1215], ["O", "8d", 0.1101, 0.3478, 0.6199], ["O", "8d", 0.1181, 0.3929, 0.3466], ["O", "8d", 0.1205, 0.1093, 0.8487], ["O", "8d", 0.1512, 0.1199, 0.3894], ["O", "8d", 0.1518, 0.3796, 0.8912]], "relaxed_in": "r²SCAN", "starting_structure": "a guess, made by putting other elements into another crystal's structure, and relaxing or resizing it with learned potentials"}, "ground_state": {"method": "r²SCAN", "program": "dft", "energy_above_hull_meV_per_atom": 1, "magnetic_order": "none"}, "notes_on_the_results": {"notes": ["Of the 9.02 that the ions add to the mean permittivity, 0.95 comes from the vibration at 284 cm⁻¹ (kinetic energy 61% O and 36% Y), 0.90 from that at 365 cm⁻¹ (88% O and 12% Y) and 0.85 from that at 362 cm⁻¹ (89% O and 10% Y). The lowest vibration that adds 0.1 or more is at 236 cm⁻¹ (81% Y and 19% O), and adds 0.11. The polar vibrations' mean frequency, weighted by what each adds and taken over inverse squares, is 311 cm⁻¹. That leaves out those under 170 cm⁻¹, which together add only 0.08.", "The lowest optical vibration's kinetic energy is 66% Lu and 28% Y, and the highest one's 96% O."]}, "run_times": {"this_property": ["r²SCAN DFPT Γ-point phonons, permittivity and Born charges with their ground state (40 atoms, 3×3×3 k-mesh, further k-points of its own for the field's response): 5.7 min on 16 vCPUs (AMD EPYC)."]}}